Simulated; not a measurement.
{"series": "Wet etching of Si(OSiH₃)F₂–OSiH₃ by HF", "what_changes": "the number of explicit waters", "about": "These values are gathered from the members' own records, and the series may have further members that aren't given here. A pair of members is compared in the methods that have both. The methods disagree on it if two put it in opposite orders, each by more than any stated margin, and it's otherwise too close to tell if one is within that margin. Signs are counted likewise. A percentage is null where the mean size is within the margin. Agreement between methods doesn't show that they're right.", "quantities": [{"quantity": "the free-energy barrier at 25 °C, in kJ/mol, as the largest rise from the separate reactants, their complex or an intermediate", "methods_and_checks": ["Each cluster is a free molecule, whose name gives the bond that breaks after a dash, or as atoms 1 and 2 of its SMILES, and one step's rate isn't a film's etch rate. The functionals' values are def2-TZVPD single points by PySCF 2.15.1, in SMD water unless another continuum is named, on B3LYP-D4's structures, which a learned potential proposed, and with B3LYP-D4's vibrations. Any CCSD(T) is Psi4 1.11's DLPNO, with MP2's correction to the basis limit and ωB97M-V's solvation. The separate reactants are the cluster alone, and the etchant with its waters, each at 1 mol/L but for water, which is pure. Every method's barrier is along the path whose top is the lowest found by ωB97M-V, though it may start from a minimum beside that path, and every method's highest free energy is on that same path, which needn't be the lowest by the other methods. These calculations missed their check against measurements. ωB97M-V's barriers are 13 kJ/mol (17%) off on average for molecules in water, and order 49 of 53 clearly different pairs rightly, but its differences are about as far off as the measured ones are large. Against films' etch rates it's 27 kJ/mol (30%) off for Si, Ge and their compounds, and 44 (54%) too low for metals' oxides. It orders only 24 of 35 clear pairs of films rightly, and wrongly makes nitride faster than silica in dilute HF, and Ge slower than Si in H₂O₂."], "members": [{"member": "no further water molecules", "note": "Associative.", "ωB97M-V": 107.8, "PBE0-D3(BJ)": 109.3, "r²SCAN-D4": 99.4, "LC-ωPBE-D3(BJ)": 109.6, "CCSD(T)": 120.8, "ωB97M-V in C-PCM": 111.6}, {"member": "1 further water molecule", "note": "Associative.", "ωB97M-V": 49.6, "PBE0-D3(BJ)": 54.7, "r²SCAN-D4": 44.6, "LC-ωPBE-D3(BJ)": 53.6, "CCSD(T)": 58.6, "ωB97M-V in C-PCM": 63.9}, {"member": "2 further water molecules", "note": "Associative.", "ωB97M-V": 40.4, "PBE0-D3(BJ)": 46.3, "r²SCAN-D4": 36.5, "LC-ωPBE-D3(BJ)": 46.5, "CCSD(T)": 54.8, "ωB97M-V in C-PCM": 53.8}, {"member": "3 further water molecules", "note": "Associative.", "ωB97M-V": 42.0, "PBE0-D3(BJ)": 50.4, "r²SCAN-D4": 43.1, "LC-ωPBE-D3(BJ)": 49.0, "CCSD(T)": 53.0, "ωB97M-V in C-PCM": 49.2}, {"member": "4 further water molecules", "note": "Associative.", "ωB97M-V": 42.3, "PBE0-D3(BJ)": 53.1, "r²SCAN-D4": 36.6, "LC-ωPBE-D3(BJ)": 48.2}, {"member": "6 further water molecules", "note": "Associative.", "ωB97M-V": 41.0, "PBE0-D3(BJ)": 53.0, "r²SCAN-D4": 35.7, "LC-ωPBE-D3(BJ)": 45.8}]}, {"quantity": "the path's highest free energy above the separate reactants at 25 °C, in kJ/mol", "methods_and_checks": ["Each cluster is a free molecule, whose name gives the bond that breaks after a dash, or as atoms 1 and 2 of its SMILES, and one step's rate isn't a film's etch rate. The functionals' values are def2-TZVPD single points by PySCF 2.15.1, in SMD water unless another continuum is named, on B3LYP-D4's structures, which a learned potential proposed, and with B3LYP-D4's vibrations. Any CCSD(T) is Psi4 1.11's DLPNO, with MP2's correction to the basis limit and ωB97M-V's solvation. The separate reactants are the cluster alone, and the etchant with its waters, each at 1 mol/L but for water, which is pure. Every method's barrier is along the path whose top is the lowest found by ωB97M-V, though it may start from a minimum beside that path, and every method's highest free energy is on that same path, which needn't be the lowest by the other methods. These calculations missed their check against measurements. ωB97M-V's barriers are 13 kJ/mol (17%) off on average for molecules in water, and order 49 of 53 clearly different pairs rightly, but its differences are about as far off as the measured ones are large. Against films' etch rates it's 27 kJ/mol (30%) off for Si, Ge and their compounds, and 44 (54%) too low for metals' oxides. It orders only 24 of 35 clear pairs of films rightly, and wrongly makes nitride faster than silica in dilute HF, and Ge slower than Si in H₂O₂."], "members": [{"member": "no further water molecules", "ωB97M-V": 107.8, "PBE0-D3(BJ)": 109.3, "r²SCAN-D4": 99.4, "LC-ωPBE-D3(BJ)": 109.6, "CCSD(T)": 120.8, "ωB97M-V in C-PCM": 111.6}, {"member": "1 further water molecule", "ωB97M-V": 49.6, "PBE0-D3(BJ)": 54.7, "r²SCAN-D4": 44.6, "LC-ωPBE-D3(BJ)": 53.6, "CCSD(T)": 58.6, "ωB97M-V in C-PCM": 63.9}, {"member": "2 further water molecules", "ωB97M-V": 40.4, "PBE0-D3(BJ)": 46.3, "r²SCAN-D4": 36.5, "LC-ωPBE-D3(BJ)": 46.5, "CCSD(T)": 54.8, "ωB97M-V in C-PCM": 53.8}, {"member": "3 further water molecules", "ωB97M-V": 42.0, "PBE0-D3(BJ)": 50.4, "r²SCAN-D4": 43.1, "LC-ωPBE-D3(BJ)": 49.0, "CCSD(T)": 53.0, "ωB97M-V in C-PCM": 49.2}, {"member": "4 further water molecules", "ωB97M-V": 42.3, "PBE0-D3(BJ)": 53.1, "r²SCAN-D4": 36.6, "LC-ωPBE-D3(BJ)": 48.2}, {"member": "6 further water molecules", "ωB97M-V": 41.0, "PBE0-D3(BJ)": 53.0, "r²SCAN-D4": 35.7, "LC-ωPBE-D3(BJ)": 45.8}]}]}